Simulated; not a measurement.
{"series": "Thermal ALD from NiCp(NO) and SiCl4 and then H2", "what_changes": "the film or its face", "about": "These values are gathered from the members' own records, and the series may have further members that aren't given here. A pair of members is compared in the methods that have both. The methods disagree on it if two put it in opposite orders, each by more than any stated margin, and it's otherwise too close to tell if one is within that margin. Signs are counted likewise. A percentage is null where the mean size is within the margin. Agreement between methods doesn't show that they're right.", "quantities": [{"quantity": "the lowest temperature at which the precursor by itself goes on depositing its metal, or a carbide, nitride, oxide or phosphide of it, in K", "methods_and_checks": ["Our own mean-field simulations of thermal ALD on one face of the film, every 25 °C from 50 to 650 °C, with rate constants from plane-wave DFT: rev-vdW-DF2's structures and vibrations, and each functional's single points. Doses are 10 Pa of the precursor for 2 s and 100 Pa of each co-reactant for 10 s. optB88-vdW is close kin to rev-vdW-DF2, and RPBE has no dispersion, which can give a molecule a false barrier to landing. The model has only the film's own surface and buries free carbon only where a quantity says so, so it can miss the decomposition that ends a real window. It assumes that by-products never return, so that an uphill cycle can run, that a dose of Si or B limits itself, and that just one layer of a compound film can react in a cycle, and mixes freely. It also assumes that H and a co-reactant's own species don't crowd the precursor's, though in DFT's layers they do. Many windows rest on that, so a note gives rev-vdW-DF2's value with shared crowding where it differs. Each cycle has its own list of steps, whose choice can change a carbon-bearing precursor's growth hundreds of times, and decide whether there is any. A full layer can jam, since a step's products need their whole size in it, which can give a false lack of growth. Growth can be very sensitive to those sizes: making one residue 7% smaller cut one cycle's a hundredfold, and giving fragments that differ only in H their own sizes, in place of one, moved some onsets by over 200 K, in several functionals alike. Growth counts as the film's where it's near its composition, the precursor doesn't go on depositing with its residues, and no one foreign solid stays favoured, with over one atom a nm² of its foreign elements on the face, through all the doses (in unlimited growth, the precursor's) of the last cycle, or of most of the last ones where they swing. One usually is after some dose, so a real film may be impure. Growth doesn't count as self-limited where a longer dose of the precursor, or of a co-reactant with Al or Zn, was found to raise the deposit steeply, to several layers. All four functionals put every checked deposition from a halide, a carbonyl or RuO4 too far uphill, by about half of its enthalpy's mean size, so a lack of growth, or etching, may be false even where they agree. This model missed our pass mark against published processes (70% of each outcome right, and temperatures within 50 K, better than guessing their median and 75% in order). So did an earlier version, whose cases guided its changes. It ran at its own doses, on flat faces, and is fitted to no case, but wasn't built blind to any. Growth counted, self-limited or not, at any temperature that the paper tried, unless one foreign solid stayed favoured. The figures are rev-vdW-DF2's. Its new cases are too few for a pass. Of 6 processes that grew the metal, it grew it in 3, but all of those are just old cases with one more dose. In 6 that grew an oxide or a nitride, it grew no metal, but nothing else either. For 7 precursors, its temperatures of decomposition were a mean 219 K from the published ones (42% of the absolute temperature; +162 K with its sign), or 120 K (23%; +40 K) if their carbon can become graphite, against 85 K for guessing their median. Many of the published ones are only upper bounds, and one is disputed. On the old cases, which are no test of the changes, it grew the metal in 19 of the 24 that did (RPBE in 4, and rev-vdW-DF2 in 2 if every adsorbate crowds every other), and wrongly in 3 of the 11 that didn't. It was off by 78 K (16%; +58 K) in 18 lowest reported temperatures of growth, against 47 K for guessing, and by 267 K (50%; +255 K) in 8 of decomposition, or 126 K (24%; +37 K) with graphite, against 86 K. Temperatures outside 50 to 650 °C count as those ends, and without graphite 9 of the 15 precursors didn't decompose below 650 °C. Most of the processes that grew the metal burn the ligands of Ru, Rh or Ir, and none confirms the model's growth from a chloride, or of a silicide or an aluminide. The model also missed our pass mark on published processes for Co, Cu, Ni, Pt, W and four nitrides, with no silicide or aluminide among them. They were listed beforehand, but the model was then changed after runs on closely related cycles, and a few weren't calculated. In rev-vdW-DF2 it grew the metal in 13 of 15 that did (7 if every adsorbate crowds every other, and 4 in RPBE), though two of those were only a Cu precursor's own decomposition. The count stayed at 13 until more of nitrogen's steps were added, which made it 14, but that came after these results had been seen, so the gain is no test. It grew the metal in just 2 of 12 more that had been set aside as poorer tests. It grew a conducting nitride in 2 of 10 that did, and only from 450 °C. Of 28 that gave an oxide, another nitride or nothing, it wrongly grew the conductor in 11 (4 with that crowding), and nothing in 14. With O₂ or O₃ as the only co-reactant, all 12 processes of Co, Cu, Ni and W really gave oxides, but it gave the metal in 7. It was off by a mean 122 K (23% of the absolute temperature; +89 K with its sign) in 11 lowest reported temperatures of growth, most of all on the nitrides, against 79 K for guessing their median. In 11 temperatures of decomposition, many only bounds and none on Cu or Ni, it was off by 264 K (51%; +264 K), or 135 K (26%; +84 K) with graphite, against 66 K. Those figures count as 650 °C the 2 that didn't grow below that, and the 7 that didn't decompose (1 with graphite)."], "members": [{"member": "NiSi(010)", "note": "With shared crowding, 848 K. Any metal from the precursor by itself grows at this compound face's rates, though it would soon cover the face, so such growth may be false. The precursor's carbon has no sink in the model's main runs, so any that stays shuts the face, and limits the growth by assumption. A lack of deposition by the precursor alone, or a window's upper end, is therefore no sign that it's stable. In the other limit, if its carbon can also become graphite with no barrier, which may be too easy, the precursor alone still stops up to 650 °C in rev-vdW-DF2. Other residues, or fragments that don't reach bare C, can still shut the face, so that is no sign of stability either. Near or below the simulated amounts of O*, DFT's layers rebuild the face or react, so their saturation is unsure, and a real face may go on reacting.", "rev-vdW-DF2": 823.0, "r²SCAN+rVV10": 873.0, "optB88-vdW": 823.0, "RPBE": 823.0}, {"member": "NiSi(111)", "note": "No temperature can be given in rev-vdW-DF2, r²SCAN+rVV10, optB88-vdW and RPBE. With shared crowding, 823 K. The precursor's carbon has no sink in the model's main runs, so any that stays shuts the face, and limits the growth by assumption. A lack of deposition by the precursor alone, or a window's upper end, is therefore no sign that it's stable. In the other limit, if its carbon can also become graphite with no barrier, which may be too easy, the precursor alone still stops up to 650 °C in rev-vdW-DF2. Other residues, or fragments that don't reach bare C, can still shut the face, so that is no sign of stability either. Near or below the simulated amounts of N* and O*, DFT's layers rebuild the face or react, so their saturation is unsure, and a real face may go on reacting."}, {"member": "NiSi₂(111)", "note": "No temperature can be given in r²SCAN+rVV10, optB88-vdW and RPBE. Any metal from the precursor by itself grows at this compound face's rates, though it would soon cover the face, so such growth may be false. The precursor's carbon has no sink in the model's main runs, so any that stays shuts the face, and limits the growth by assumption. A lack of deposition by the precursor alone, or a window's upper end, is therefore no sign that it's stable. In the other limit, if its carbon can also become graphite with no barrier, which may be too easy, the precursor alone still stops up to 650 °C in rev-vdW-DF2. Other residues, or fragments that don't reach bare C, can still shut the face, so that is no sign of stability either. Near or below the simulated amounts of N* and O*, DFT's layers rebuild the face or react, so their saturation is unsure, and a real face may go on reacting.", "rev-vdW-DF2": 923.0}, {"member": "δ-Ni₂Si(100)", "note": "No temperature can be given in rev-vdW-DF2, r²SCAN+rVV10, optB88-vdW and RPBE. With shared crowding, 798 K. As the precursor lands, a ligand already lets go of much of its hold on the metal, so its binding includes that, and its first barriers aren't those of the whole molecule. Whether a search finds such a form is partly chance, and can make similar precursors' binding differ by over 2 eV. The precursor's carbon has no sink in the model's main runs, so any that stays shuts the face, and limits the growth by assumption. A lack of deposition by the precursor alone, or a window's upper end, is therefore no sign that it's stable. In the other limit, if its carbon can also become graphite with no barrier, which may be too easy, the precursor alone first goes on depositing at 475 °C in rev-vdW-DF2. Only bare C atoms and chains become graphite, so any other fragments can jam the face, and delay that by over 100 K."}]}, {"quantity": "the lowest temperature at which one dose of the precursor by itself leaves a C atom a nm² in broken ligands, in K", "methods_and_checks": ["Our own mean-field simulations of thermal ALD on one face of the film, every 25 °C from 50 to 650 °C, with rate constants from plane-wave DFT: rev-vdW-DF2's structures and vibrations, and each functional's single points. Doses are 10 Pa of the precursor for 2 s and 100 Pa of each co-reactant for 10 s. optB88-vdW is close kin to rev-vdW-DF2, and RPBE has no dispersion, which can give a molecule a false barrier to landing. The model has only the film's own surface and buries free carbon only where a quantity says so, so it can miss the decomposition that ends a real window. It assumes that by-products never return, so that an uphill cycle can run, that a dose of Si or B limits itself, and that just one layer of a compound film can react in a cycle, and mixes freely. It also assumes that H and a co-reactant's own species don't crowd the precursor's, though in DFT's layers they do. Many windows rest on that, so a note gives rev-vdW-DF2's value with shared crowding where it differs. Each cycle has its own list of steps, whose choice can change a carbon-bearing precursor's growth hundreds of times, and decide whether there is any. A full layer can jam, since a step's products need their whole size in it, which can give a false lack of growth. Growth can be very sensitive to those sizes: making one residue 7% smaller cut one cycle's a hundredfold, and giving fragments that differ only in H their own sizes, in place of one, moved some onsets by over 200 K, in several functionals alike. Growth counts as the film's where it's near its composition, the precursor doesn't go on depositing with its residues, and no one foreign solid stays favoured, with over one atom a nm² of its foreign elements on the face, through all the doses (in unlimited growth, the precursor's) of the last cycle, or of most of the last ones where they swing. One usually is after some dose, so a real film may be impure. Growth doesn't count as self-limited where a longer dose of the precursor, or of a co-reactant with Al or Zn, was found to raise the deposit steeply, to several layers. All four functionals put every checked deposition from a halide, a carbonyl or RuO4 too far uphill, by about half of its enthalpy's mean size, so a lack of growth, or etching, may be false even where they agree. This model missed our pass mark against published processes (70% of each outcome right, and temperatures within 50 K, better than guessing their median and 75% in order). So did an earlier version, whose cases guided its changes. It ran at its own doses, on flat faces, and is fitted to no case, but wasn't built blind to any. Growth counted, self-limited or not, at any temperature that the paper tried, unless one foreign solid stayed favoured. The figures are rev-vdW-DF2's. Its new cases are too few for a pass. Of 6 processes that grew the metal, it grew it in 3, but all of those are just old cases with one more dose. In 6 that grew an oxide or a nitride, it grew no metal, but nothing else either. For 7 precursors, its temperatures of decomposition were a mean 219 K from the published ones (42% of the absolute temperature; +162 K with its sign), or 120 K (23%; +40 K) if their carbon can become graphite, against 85 K for guessing their median. Many of the published ones are only upper bounds, and one is disputed. On the old cases, which are no test of the changes, it grew the metal in 19 of the 24 that did (RPBE in 4, and rev-vdW-DF2 in 2 if every adsorbate crowds every other), and wrongly in 3 of the 11 that didn't. It was off by 78 K (16%; +58 K) in 18 lowest reported temperatures of growth, against 47 K for guessing, and by 267 K (50%; +255 K) in 8 of decomposition, or 126 K (24%; +37 K) with graphite, against 86 K. Temperatures outside 50 to 650 °C count as those ends, and without graphite 9 of the 15 precursors didn't decompose below 650 °C. Most of the processes that grew the metal burn the ligands of Ru, Rh or Ir, and none confirms the model's growth from a chloride, or of a silicide or an aluminide. The model also missed our pass mark on published processes for Co, Cu, Ni, Pt, W and four nitrides, with no silicide or aluminide among them. They were listed beforehand, but the model was then changed after runs on closely related cycles, and a few weren't calculated. In rev-vdW-DF2 it grew the metal in 13 of 15 that did (7 if every adsorbate crowds every other, and 4 in RPBE), though two of those were only a Cu precursor's own decomposition. The count stayed at 13 until more of nitrogen's steps were added, which made it 14, but that came after these results had been seen, so the gain is no test. It grew the metal in just 2 of 12 more that had been set aside as poorer tests. It grew a conducting nitride in 2 of 10 that did, and only from 450 °C. Of 28 that gave an oxide, another nitride or nothing, it wrongly grew the conductor in 11 (4 with that crowding), and nothing in 14. With O₂ or O₃ as the only co-reactant, all 12 processes of Co, Cu, Ni and W really gave oxides, but it gave the metal in 7. It was off by a mean 122 K (23% of the absolute temperature; +89 K with its sign) in 11 lowest reported temperatures of growth, most of all on the nitrides, against 79 K for guessing their median. In 11 temperatures of decomposition, many only bounds and none on Cu or Ni, it was off by 264 K (51%; +264 K), or 135 K (26%; +84 K) with graphite, against 66 K. Those figures count as 650 °C the 2 that didn't grow below that, and the 7 that didn't decompose (1 with graphite)."], "members": [{"member": "NiSi(010)", "note": "Perhaps lower in rev-vdW-DF2, r²SCAN+rVV10, optB88-vdW and RPBE. With shared crowding, 498 K. Any metal from the precursor by itself grows at this compound face's rates, though it would soon cover the face, so such growth may be false. The precursor's carbon has no sink in the model's main runs, so any that stays shuts the face, and limits the growth by assumption. A lack of deposition by the precursor alone, or a window's upper end, is therefore no sign that it's stable. In the other limit, if its carbon can also become graphite with no barrier, which may be too easy, the precursor alone still stops up to 650 °C in rev-vdW-DF2. Other residues, or fragments that don't reach bare C, can still shut the face, so that is no sign of stability either. Near or below the simulated amounts of O*, DFT's layers rebuild the face or react, so their saturation is unsure, and a real face may go on reacting.", "rev-vdW-DF2": 323.0, "r²SCAN+rVV10": 323.0, "optB88-vdW": 323.0, "RPBE": 323.0}, {"member": "NiSi(111)", "note": "With shared crowding, 548 K. The precursor's carbon has no sink in the model's main runs, so any that stays shuts the face, and limits the growth by assumption. A lack of deposition by the precursor alone, or a window's upper end, is therefore no sign that it's stable. In the other limit, if its carbon can also become graphite with no barrier, which may be too easy, the precursor alone still stops up to 650 °C in rev-vdW-DF2. Other residues, or fragments that don't reach bare C, can still shut the face, so that is no sign of stability either. Near or below the simulated amounts of N* and O*, DFT's layers rebuild the face or react, so their saturation is unsure, and a real face may go on reacting.", "rev-vdW-DF2": 373.0, "r²SCAN+rVV10": 373.0, "optB88-vdW": 373.0, "RPBE": 448.0}, {"member": "NiSi₂(111)", "note": "Perhaps lower in rev-vdW-DF2, r²SCAN+rVV10 and optB88-vdW. With shared crowding, 498 K. Any metal from the precursor by itself grows at this compound face's rates, though it would soon cover the face, so such growth may be false. The precursor's carbon has no sink in the model's main runs, so any that stays shuts the face, and limits the growth by assumption. A lack of deposition by the precursor alone, or a window's upper end, is therefore no sign that it's stable. In the other limit, if its carbon can also become graphite with no barrier, which may be too easy, the precursor alone still stops up to 650 °C in rev-vdW-DF2. Other residues, or fragments that don't reach bare C, can still shut the face, so that is no sign of stability either. Near or below the simulated amounts of N* and O*, DFT's layers rebuild the face or react, so their saturation is unsure, and a real face may go on reacting.", "rev-vdW-DF2": 323.0, "r²SCAN+rVV10": 323.0, "optB88-vdW": 323.0, "RPBE": 548.0}, {"member": "δ-Ni₂Si(100)", "note": "With shared crowding, 473 K. As the precursor lands, a ligand already lets go of much of its hold on the metal, so its binding includes that, and its first barriers aren't those of the whole molecule. Whether a search finds such a form is partly chance, and can make similar precursors' binding differ by over 2 eV. The precursor's carbon has no sink in the model's main runs, so any that stays shuts the face, and limits the growth by assumption. A lack of deposition by the precursor alone, or a window's upper end, is therefore no sign that it's stable. In the other limit, if its carbon can also become graphite with no barrier, which may be too easy, the precursor alone first goes on depositing at 475 °C in rev-vdW-DF2. Only bare C atoms and chains become graphite, so any other fragments can jam the face, and delay that by over 100 K.", "rev-vdW-DF2": 398.0, "r²SCAN+rVV10": 423.0, "optB88-vdW": 373.0, "RPBE": 373.0}], "agreement": {"margin": 25.0, "all methods but RPBE": {"on_each_member's_sign": {"agree": 4, "disagree": 0}, "on_each_pair's_order": {"agree": 4, "disagree": 0, "too_close_to_tell": 2}}, "all methods": {"on_each_member's_sign": {"agree": 4, "disagree": 0}, "on_each_pair's_order": {"agree": 2, "disagree": 3, "too_close_to_tell": 1}}, "r²SCAN+rVV10 against rev-vdW-DF2": {"on_each_member's_sign": {"agree": 4, "disagree": 0}, "on_each_pair's_order": {"agree": 4, "disagree": 0, "too_close_to_tell": 2}, "mean_difference": 6.25, "mean_absolute_difference_as_percent_of_the_mean_size": 1.8, "mean_absolute_difference_in_changes_between_members_as_percent_of_their_mean_size": 27.3}, "optB88-vdW against rev-vdW-DF2": {"on_each_member's_sign": {"agree": 4, "disagree": 0}, "on_each_pair's_order": {"agree": 4, "disagree": 0, "too_close_to_tell": 2}, "mean_difference": -6.25, "mean_absolute_difference_as_percent_of_the_mean_size": 1.8, "mean_absolute_difference_in_changes_between_members_as_percent_of_their_mean_size": 27.3}, "RPBE against rev-vdW-DF2": {"on_each_member's_sign": {"agree": 4, "disagree": 0}, "on_each_pair's_order": {"agree": 2, "disagree": 2, "too_close_to_tell": 2}, "mean_difference": 68.8, "mean_absolute_difference_as_percent_of_the_mean_size": 22.9, "mean_absolute_difference_in_changes_between_members_as_percent_of_their_mean_size": 300.0}}}, {"quantity": "the lowest temperature at which the precursor by itself goes on depositing if its carbon can also become graphite with no barrier, in K", "methods_and_checks": ["Our own mean-field simulations of thermal ALD on one face of the film, every 25 °C from 50 to 650 °C, with rate constants from plane-wave DFT: rev-vdW-DF2's structures and vibrations, and each functional's single points. Doses are 10 Pa of the precursor for 2 s and 100 Pa of each co-reactant for 10 s. optB88-vdW is close kin to rev-vdW-DF2, and RPBE has no dispersion, which can give a molecule a false barrier to landing. The model has only the film's own surface and buries free carbon only where a quantity says so, so it can miss the decomposition that ends a real window. It assumes that by-products never return, so that an uphill cycle can run, that a dose of Si or B limits itself, and that just one layer of a compound film can react in a cycle, and mixes freely. It also assumes that H and a co-reactant's own species don't crowd the precursor's, though in DFT's layers they do. Many windows rest on that, so a note gives rev-vdW-DF2's value with shared crowding where it differs. Each cycle has its own list of steps, whose choice can change a carbon-bearing precursor's growth hundreds of times, and decide whether there is any. A full layer can jam, since a step's products need their whole size in it, which can give a false lack of growth. Growth can be very sensitive to those sizes: making one residue 7% smaller cut one cycle's a hundredfold, and giving fragments that differ only in H their own sizes, in place of one, moved some onsets by over 200 K, in several functionals alike. Growth counts as the film's where it's near its composition, the precursor doesn't go on depositing with its residues, and no one foreign solid stays favoured, with over one atom a nm² of its foreign elements on the face, through all the doses (in unlimited growth, the precursor's) of the last cycle, or of most of the last ones where they swing. One usually is after some dose, so a real film may be impure. Growth doesn't count as self-limited where a longer dose of the precursor, or of a co-reactant with Al or Zn, was found to raise the deposit steeply, to several layers. All four functionals put every checked deposition from a halide, a carbonyl or RuO4 too far uphill, by about half of its enthalpy's mean size, so a lack of growth, or etching, may be false even where they agree. This model missed our pass mark against published processes (70% of each outcome right, and temperatures within 50 K, better than guessing their median and 75% in order). So did an earlier version, whose cases guided its changes. It ran at its own doses, on flat faces, and is fitted to no case, but wasn't built blind to any. Growth counted, self-limited or not, at any temperature that the paper tried, unless one foreign solid stayed favoured. The figures are rev-vdW-DF2's. Its new cases are too few for a pass. Of 6 processes that grew the metal, it grew it in 3, but all of those are just old cases with one more dose. In 6 that grew an oxide or a nitride, it grew no metal, but nothing else either. For 7 precursors, its temperatures of decomposition were a mean 219 K from the published ones (42% of the absolute temperature; +162 K with its sign), or 120 K (23%; +40 K) if their carbon can become graphite, against 85 K for guessing their median. Many of the published ones are only upper bounds, and one is disputed. On the old cases, which are no test of the changes, it grew the metal in 19 of the 24 that did (RPBE in 4, and rev-vdW-DF2 in 2 if every adsorbate crowds every other), and wrongly in 3 of the 11 that didn't. It was off by 78 K (16%; +58 K) in 18 lowest reported temperatures of growth, against 47 K for guessing, and by 267 K (50%; +255 K) in 8 of decomposition, or 126 K (24%; +37 K) with graphite, against 86 K. Temperatures outside 50 to 650 °C count as those ends, and without graphite 9 of the 15 precursors didn't decompose below 650 °C. Most of the processes that grew the metal burn the ligands of Ru, Rh or Ir, and none confirms the model's growth from a chloride, or of a silicide or an aluminide. The model also missed our pass mark on published processes for Co, Cu, Ni, Pt, W and four nitrides, with no silicide or aluminide among them. They were listed beforehand, but the model was then changed after runs on closely related cycles, and a few weren't calculated. In rev-vdW-DF2 it grew the metal in 13 of 15 that did (7 if every adsorbate crowds every other, and 4 in RPBE), though two of those were only a Cu precursor's own decomposition. The count stayed at 13 until more of nitrogen's steps were added, which made it 14, but that came after these results had been seen, so the gain is no test. It grew the metal in just 2 of 12 more that had been set aside as poorer tests. It grew a conducting nitride in 2 of 10 that did, and only from 450 °C. Of 28 that gave an oxide, another nitride or nothing, it wrongly grew the conductor in 11 (4 with that crowding), and nothing in 14. With O₂ or O₃ as the only co-reactant, all 12 processes of Co, Cu, Ni and W really gave oxides, but it gave the metal in 7. It was off by a mean 122 K (23% of the absolute temperature; +89 K with its sign) in 11 lowest reported temperatures of growth, most of all on the nitrides, against 79 K for guessing their median. In 11 temperatures of decomposition, many only bounds and none on Cu or Ni, it was off by 264 K (51%; +264 K), or 135 K (26%; +84 K) with graphite, against 66 K. Those figures count as 650 °C the 2 that didn't grow below that, and the 7 that didn't decompose (1 with graphite)."], "members": [{"member": "NiSi(010)", "note": "No temperature can be given in rev-vdW-DF2, r²SCAN+rVV10, optB88-vdW and RPBE. Any metal from the precursor by itself grows at this compound face's rates, though it would soon cover the face, so such growth may be false. The precursor's carbon has no sink in the model's main runs, so any that stays shuts the face, and limits the growth by assumption. A lack of deposition by the precursor alone, or a window's upper end, is therefore no sign that it's stable. In the other limit, if its carbon can also become graphite with no barrier, which may be too easy, the precursor alone still stops up to 650 °C in rev-vdW-DF2. Other residues, or fragments that don't reach bare C, can still shut the face, so that is no sign of stability either. Near or below the simulated amounts of O*, DFT's layers rebuild the face or react, so their saturation is unsure, and a real face may go on reacting."}, {"member": "NiSi(111)", "note": "No temperature can be given in rev-vdW-DF2, r²SCAN+rVV10, optB88-vdW and RPBE. With shared crowding, 798 K. The precursor's carbon has no sink in the model's main runs, so any that stays shuts the face, and limits the growth by assumption. A lack of deposition by the precursor alone, or a window's upper end, is therefore no sign that it's stable. In the other limit, if its carbon can also become graphite with no barrier, which may be too easy, the precursor alone still stops up to 650 °C in rev-vdW-DF2. Other residues, or fragments that don't reach bare C, can still shut the face, so that is no sign of stability either. Near or below the simulated amounts of N* and O*, DFT's layers rebuild the face or react, so their saturation is unsure, and a real face may go on reacting."}, {"member": "NiSi₂(111)", "note": "No temperature can be given in rev-vdW-DF2, optB88-vdW and RPBE. With shared crowding, 898 K. Any metal from the precursor by itself grows at this compound face's rates, though it would soon cover the face, so such growth may be false. The precursor's carbon has no sink in the model's main runs, so any that stays shuts the face, and limits the growth by assumption. A lack of deposition by the precursor alone, or a window's upper end, is therefore no sign that it's stable. In the other limit, if its carbon can also become graphite with no barrier, which may be too easy, the precursor alone still stops up to 650 °C in rev-vdW-DF2. Other residues, or fragments that don't reach bare C, can still shut the face, so that is no sign of stability either. Near or below the simulated amounts of N* and O*, DFT's layers rebuild the face or react, so their saturation is unsure, and a real face may go on reacting.", "r²SCAN+rVV10": 923.0}, {"member": "δ-Ni₂Si(100)", "note": "With shared crowding, 723 K. As the precursor lands, a ligand already lets go of much of its hold on the metal, so its binding includes that, and its first barriers aren't those of the whole molecule. Whether a search finds such a form is partly chance, and can make similar precursors' binding differ by over 2 eV. The precursor's carbon has no sink in the model's main runs, so any that stays shuts the face, and limits the growth by assumption. A lack of deposition by the precursor alone, or a window's upper end, is therefore no sign that it's stable. In the other limit, if its carbon can also become graphite with no barrier, which may be too easy, the precursor alone first goes on depositing at 475 °C in rev-vdW-DF2. Only bare C atoms and chains become graphite, so any other fragments can jam the face, and delay that by over 100 K.", "rev-vdW-DF2": 748.0, "r²SCAN+rVV10": 748.0, "optB88-vdW": 748.0, "RPBE": 698.0}]}, {"quantity": "the width of the film's window of self-limited growth up to 400 °C, in K (25 for each temperature in it)", "methods_and_checks": ["Our own mean-field simulations of thermal ALD on one face of the film, every 25 °C from 50 to 650 °C, with rate constants from plane-wave DFT: rev-vdW-DF2's structures and vibrations, and each functional's single points. Doses are 10 Pa of the precursor for 2 s and 100 Pa of each co-reactant for 10 s. optB88-vdW is close kin to rev-vdW-DF2, and RPBE has no dispersion, which can give a molecule a false barrier to landing. The model has only the film's own surface and buries free carbon only where a quantity says so, so it can miss the decomposition that ends a real window. It assumes that by-products never return, so that an uphill cycle can run, that a dose of Si or B limits itself, and that just one layer of a compound film can react in a cycle, and mixes freely. It also assumes that H and a co-reactant's own species don't crowd the precursor's, though in DFT's layers they do. Many windows rest on that, so a note gives rev-vdW-DF2's value with shared crowding where it differs. Each cycle has its own list of steps, whose choice can change a carbon-bearing precursor's growth hundreds of times, and decide whether there is any. A full layer can jam, since a step's products need their whole size in it, which can give a false lack of growth. Growth can be very sensitive to those sizes: making one residue 7% smaller cut one cycle's a hundredfold, and giving fragments that differ only in H their own sizes, in place of one, moved some onsets by over 200 K, in several functionals alike. Growth counts as the film's where it's near its composition, the precursor doesn't go on depositing with its residues, and no one foreign solid stays favoured, with over one atom a nm² of its foreign elements on the face, through all the doses (in unlimited growth, the precursor's) of the last cycle, or of most of the last ones where they swing. One usually is after some dose, so a real film may be impure. Growth doesn't count as self-limited where a longer dose of the precursor, or of a co-reactant with Al or Zn, was found to raise the deposit steeply, to several layers. All four functionals put every checked deposition from a halide, a carbonyl or RuO4 too far uphill, by about half of its enthalpy's mean size, so a lack of growth, or etching, may be false even where they agree. This model missed our pass mark against published processes (70% of each outcome right, and temperatures within 50 K, better than guessing their median and 75% in order). So did an earlier version, whose cases guided its changes. It ran at its own doses, on flat faces, and is fitted to no case, but wasn't built blind to any. Growth counted, self-limited or not, at any temperature that the paper tried, unless one foreign solid stayed favoured. The figures are rev-vdW-DF2's. Its new cases are too few for a pass. Of 6 processes that grew the metal, it grew it in 3, but all of those are just old cases with one more dose. In 6 that grew an oxide or a nitride, it grew no metal, but nothing else either. For 7 precursors, its temperatures of decomposition were a mean 219 K from the published ones (42% of the absolute temperature; +162 K with its sign), or 120 K (23%; +40 K) if their carbon can become graphite, against 85 K for guessing their median. Many of the published ones are only upper bounds, and one is disputed. On the old cases, which are no test of the changes, it grew the metal in 19 of the 24 that did (RPBE in 4, and rev-vdW-DF2 in 2 if every adsorbate crowds every other), and wrongly in 3 of the 11 that didn't. It was off by 78 K (16%; +58 K) in 18 lowest reported temperatures of growth, against 47 K for guessing, and by 267 K (50%; +255 K) in 8 of decomposition, or 126 K (24%; +37 K) with graphite, against 86 K. Temperatures outside 50 to 650 °C count as those ends, and without graphite 9 of the 15 precursors didn't decompose below 650 °C. Most of the processes that grew the metal burn the ligands of Ru, Rh or Ir, and none confirms the model's growth from a chloride, or of a silicide or an aluminide. The model also missed our pass mark on published processes for Co, Cu, Ni, Pt, W and four nitrides, with no silicide or aluminide among them. They were listed beforehand, but the model was then changed after runs on closely related cycles, and a few weren't calculated. In rev-vdW-DF2 it grew the metal in 13 of 15 that did (7 if every adsorbate crowds every other, and 4 in RPBE), though two of those were only a Cu precursor's own decomposition. The count stayed at 13 until more of nitrogen's steps were added, which made it 14, but that came after these results had been seen, so the gain is no test. It grew the metal in just 2 of 12 more that had been set aside as poorer tests. It grew a conducting nitride in 2 of 10 that did, and only from 450 °C. Of 28 that gave an oxide, another nitride or nothing, it wrongly grew the conductor in 11 (4 with that crowding), and nothing in 14. With O₂ or O₃ as the only co-reactant, all 12 processes of Co, Cu, Ni and W really gave oxides, but it gave the metal in 7. It was off by a mean 122 K (23% of the absolute temperature; +89 K with its sign) in 11 lowest reported temperatures of growth, most of all on the nitrides, against 79 K for guessing their median. In 11 temperatures of decomposition, many only bounds and none on Cu or Ni, it was off by 264 K (51%; +264 K), or 135 K (26%; +84 K) with graphite, against 66 K. Those figures count as 650 °C the 2 that didn't grow below that, and the 7 that didn't decompose (1 with graphite)."], "members": [{"member": "NiSi(010)", "note": "Any metal from the precursor by itself grows at this compound face's rates, though it would soon cover the face, so such growth may be false. The precursor's carbon has no sink in the model's main runs, so any that stays shuts the face, and limits the growth by assumption. A lack of deposition by the precursor alone, or a window's upper end, is therefore no sign that it's stable. In the other limit, if its carbon can also become graphite with no barrier, which may be too easy, the precursor alone still stops up to 650 °C in rev-vdW-DF2. Other residues, or fragments that don't reach bare C, can still shut the face, so that is no sign of stability either. Near or below the simulated amounts of O*, DFT's layers rebuild the face or react, so their saturation is unsure, and a real face may go on reacting.", "rev-vdW-DF2": 0.0, "r²SCAN+rVV10": 0.0, "optB88-vdW": 0.0, "RPBE": 0.0}, {"member": "NiSi(111)", "note": "The precursor's carbon has no sink in the model's main runs, so any that stays shuts the face, and limits the growth by assumption. A lack of deposition by the precursor alone, or a window's upper end, is therefore no sign that it's stable. In the other limit, if its carbon can also become graphite with no barrier, which may be too easy, the precursor alone still stops up to 650 °C in rev-vdW-DF2. Other residues, or fragments that don't reach bare C, can still shut the face, so that is no sign of stability either. Near or below the simulated amounts of N* and O*, DFT's layers rebuild the face or react, so their saturation is unsure, and a real face may go on reacting.", "rev-vdW-DF2": 0.0, "r²SCAN+rVV10": 0.0, "optB88-vdW": 0.0, "RPBE": 0.0}, {"member": "NiSi₂(111)", "note": "Any metal from the precursor by itself grows at this compound face's rates, though it would soon cover the face, so such growth may be false. The precursor's carbon has no sink in the model's main runs, so any that stays shuts the face, and limits the growth by assumption. A lack of deposition by the precursor alone, or a window's upper end, is therefore no sign that it's stable. In the other limit, if its carbon can also become graphite with no barrier, which may be too easy, the precursor alone still stops up to 650 °C in rev-vdW-DF2. Other residues, or fragments that don't reach bare C, can still shut the face, so that is no sign of stability either. Near or below the simulated amounts of N* and O*, DFT's layers rebuild the face or react, so their saturation is unsure, and a real face may go on reacting.", "rev-vdW-DF2": 0.0, "r²SCAN+rVV10": 0.0, "optB88-vdW": 0.0, "RPBE": 0.0}, {"member": "δ-Ni₂Si(100)", "note": "With shared crowding, 0 K. At 275 °C rev-vdW-DF2 favours solid C after NiCp(NO), by 0.44 eV an atom; and C after SiCl4, by 0.52 eV an atom. The model keeps such atoms on top, for another dose to remove, so a real film may be less pure, or that solid. As the precursor lands, a ligand already lets go of much of its hold on the metal, so its binding includes that, and its first barriers aren't those of the whole molecule. Whether a search finds such a form is partly chance, and can make similar precursors' binding differ by over 2 eV. The precursor's carbon has no sink in the model's main runs, so any that stays shuts the face, and limits the growth by assumption. A lack of deposition by the precursor alone, or a window's upper end, is therefore no sign that it's stable. In the other limit, if its carbon can also become graphite with no barrier, which may be too easy, the precursor alone first goes on depositing at 475 °C in rev-vdW-DF2. Only bare C atoms and chains become graphite, so any other fragments can jam the face, and delay that by over 100 K. In rev-vdW-DF2 at 275 °C more of the metal goes into Ni3Si than into Ni2Si. It counts as the film because the whole deposit is within 9 at.% of its composition. At 125 °C in r²SCAN+rVV10 the cycles don't settle, but swing, and their mean is given. Such swings need the model's uniform layer, and may not be real. In rev-vdW-DF2 at 200 and 250 °C a dose converts or removes nearly all of the main solid in the one layer within reach, so with a deeper reach it might go on.", "rev-vdW-DF2": 250.0, "r²SCAN+rVV10": 50.0, "optB88-vdW": 50.0, "RPBE": 0.0}], "agreement": {"margin": 25.0, "all methods but RPBE": {"on_each_member's_sign": {"agree": 1, "disagree": 0, "too_close_to_tell": 3}, "on_each_pair's_order": {"agree": 3, "disagree": 0, "too_close_to_tell": 3}}, "all methods": {"on_each_member's_sign": {"agree": 0, "disagree": 0, "too_close_to_tell": 4}, "on_each_pair's_order": {"agree": 0, "disagree": 0, "too_close_to_tell": 6}}, "r²SCAN+rVV10 against rev-vdW-DF2": {"on_each_member's_sign": {"agree": 1, "disagree": 0, "too_close_to_tell": 3}, "on_each_pair's_order": {"agree": 3, "disagree": 0, "too_close_to_tell": 3}, "mean_difference": -50.0, "mean_absolute_difference_as_percent_of_the_mean_size": 80.0, "mean_absolute_difference_in_changes_between_members_as_percent_of_their_mean_size": 80.0}, "optB88-vdW against rev-vdW-DF2": {"on_each_member's_sign": {"agree": 1, "disagree": 0, "too_close_to_tell": 3}, "on_each_pair's_order": {"agree": 3, "disagree": 0, "too_close_to_tell": 3}, "mean_difference": -50.0, "mean_absolute_difference_as_percent_of_the_mean_size": 80.0, "mean_absolute_difference_in_changes_between_members_as_percent_of_their_mean_size": 80.0}, "RPBE against rev-vdW-DF2": {"on_each_member's_sign": {"agree": 0, "disagree": 0, "too_close_to_tell": 4}, "on_each_pair's_order": {"agree": 0, "disagree": 0, "too_close_to_tell": 6}, "mean_difference": -62.5, "mean_absolute_difference_as_percent_of_the_mean_size": 100.0, "mean_absolute_difference_in_changes_between_members_as_percent_of_their_mean_size": 100.0}}}]}